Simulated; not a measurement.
{"material": "Pnnm Pd₂B(110) on P-4m2 InGaP₂(100) [zincblende (110)]", "family": "metals on semiconductors and insulators", "design": {"substrate": "InGaP2", "film": "Pd2B", "fit": 1}, "method": "One abrupt interface between two stoichiometric slabs in vacuum, at 0 K, with the film strained to the substrate. Indices are on the axes of each space group's standard setting. Each crystal was relaxed beforehand in r²SCAN+rVV10 in VASP. The learned potential PET-MAD ranked its faces and endings, and with D3 chose the arrangement, and but for magnetic metals and some other magnets set the film's thinning and inner displacements and each slab's far face, which DFT holds as they are. r²SCAN+rVV10 in our DFT code (PAW, 480 eV, dipole correction) relaxed up to 6 Å on each side of the interface, and the same atoms of each slab alone, for up to three pairs of endings. The values are those of the pair with the highest work of separation less the cost of its two cuts, which is the potential's less what the bare slabs gain in DFT. Band edges are those of the unstrained bulk crystals in HSE06, plus any spin–orbit shift from r²SCAN in VASP, lined up by the atoms' potentials in each slab's middle, and followed to the interface along any field there.", "check_against_measurements": {"summary": "The barriers were compared with published measurements on 249 pairs, whatever face was measured and with a pair's two barriers related by its measured gap, and were 0.45 eV off for electrons and 0.53 for holes (root mean square), with the largest misses on wide gaps. Their differences between two substrates under one metal beat predicting none, though for electrons only narrowly without the gaps of over 5 eV, but those between two metals on one substrate didn't: they were 0.44 eV off against 0.38, though 70% of those measured at 0.2 eV or more had the right sign. The works were compared with those of 62 pairs, mostly from liquid drops on ceramics or glass and then raised by 28% (the median by which the solid metals' calculated surface energies exceed their liquids' measured surface tensions), and were 0.76 J/m² too high on average, most of all on nitrides, SiC and diamond, and their differences were worse than predicting none (1.04 against 0.54 J/m²). The dipole is unchecked. Where two metals' barriers were calculated to differ by 0.65 eV or more, the measured difference was typically a third of that, so a ranking of metals is the calculation's, and may not hold in real contacts. The 25 electron barriers that were calculated at 0.6 eV or less, with 1.5 eV or more for holes, were 0.5 eV too low on average. About a fifth of the library was added after this comparison: most of its magnets, ordered alloys and semimetals, every crystal of over 24 atoms, and those with Pr, Nd or a noble gas. Eleven electron barriers with those metals, seven of them Cr's, were then 0.77 eV off, or 0.43 without Cr on BN, which was 2.2 eV too low. Three more were stopped unfinished.", "properties": {"electron barrier": {"bar": "missed, with an error in a change of substrate of 0.63 eV, against a bar of 0.40 and 1.31 for predicting no change", "least_change_taken_as_resolved": "0.65 eV"}, "hole barrier": {"bar": "missed, with an error in a change of substrate of 0.80 eV, against a bar of 0.40 and 1.71 for predicting no change", "least_change_taken_as_resolved": "0.8 eV"}}, "failed": {"a barrier's change between two metals on one substrate": "an error of 0.44 eV, against a bar of 0.40 and 0.38 for predicting no change", "work of separation": "an error in a change of 1.04 J/m², against a bar of 0.45 and 0.54 for predicting no change"}}, "known_limit": "Against measurements of liquid metals on crystals with a gap, this method's works of separation did worse than predicting no change. They are those of ideal, clean faces, and can be many times the measured ones, above all on diamond, SiC and nitrides.", "warnings": ["Under this face, InGaP₂'s ordered cell has planes with unlike shares of In and Ga, where a random alloy's are alike. So its bare levels and the values belong to this ordering and ending, and needn't be the alloy's.", "InGaP₂ is a small ordered cell, which stands for a crystal whose mixed atoms are usually disordered. Its gap and band edges may differ from a random one's by a few tenths of an eV.", "Nothing tests how far the two crystals would react in time, or whether this interface could be grown. Other faces, endings or oxygen contents can give very different values."], "substrate": {"formula": "InGaP2", "space_group": "P-4m2", "lattice_lengths_A": [3.985, 3.985, 5.709], "face": "(100)", "cells_in_the_ending": 1, "outer_planes_before_relaxing": "InP, GaP at 2.0 Å", "on_the_relaxed_bare_face": "each element's outermost atom lies at a depth of 0.0 Å for P, 0.6 Å for In and 2.1 Å for Ga", "hse06_gap_eV": 1.78, "r2scan_rvv10_gap_without_spin_orbit_coupling_eV": 1.39, "spin_orbit_coupling_included": true, "bare_ionisation_energy_eV": 5.41, "bare_electron_affinity_eV": 3.63}, "film": {"formula": "Pd2B", "space_group": "Pnnm", "lattice_lengths_A": [4.702, 5.133, 3.137], "face": "(110)", "cells_in_the_ending": 1, "outer_planes_before_relaxing": "Pd, Pd at 1.1 Å, B₂ at 1.4 Å, Pd at 1.7 Å", "on_the_relaxed_bare_face": "each element's outermost atom lies at a depth of 0.0 Å for Pd and 1.2 Å for B", "note": "The lattice lengths are the unstrained crystal's, and the bare levels the strained film's.", "bare_work_function_eV": 4.46}, "fit": "3 cells of Pd₂B(110) on 3 of InGaP₂(100), with [1-10] along [011], in 68.2 Å² and 144 atoms; the film is strained by +4.3% and −0.1% in the plane and −1.6% along its normal", "values": {"electron_barrier_eV": 0.94, "hole_barrier_eV": 0.84, "work_of_separation_J_per_m2": 1.62, "shortest_distance_across_A": 2.39, "interface_dipole_eV": -0.12}, "standard_errors": {}, "definitions": {"electron_barrier_eV": "The substrate's conduction edge less the Fermi level.", "hole_barrier_eV": "The Fermi level less the substrate's valence edge.", "work_of_separation_J_per_m2": "The energy to part the interface into two relaxed slabs, with the film still strained.", "shortest_distance_across_A": "The shortest distance between an atom of the substrate and one of the film.", "interface_dipole_eV": "How far joining raises the film's levels against the substrate's, from where a common vacuum level puts them."}, "search": ["the learned potential PET-MAD, with D3's dispersion, relaxed 32 placings of 2 pairs of endings, and has a work of separation of 1.61 J/m² for this one", "InGaP₂ ends, before relaxing and in one cell of its face, in InP, GaP at 2.0 Å", "Pd₂B ends, before relaxing and in one cell of its face, in Pd, Pd at 1.1 Å, B₂ at 1.4 Å, Pd at 1.7 Å", "InGaP₂'s indices are on its ordered cell's axes, and its (100) is the (110) face of its parent zincblende"], "other_endings": ["in the same DFT with InGaP₂ ending in GaP, InP at 2.0 Å, which ranks 0.13 J/m² behind: electron barrier 0.81 eV, hole barrier 0.97 eV, dipole −0.32 eV and work of separation 1.48 J/m², with a bare ionisation energy of 5.76 eV for InGaP₂ and Pd–P nearest across (its joined cell's furthest atom, of Pd, moved 0.64 Å)"], "bonding": "shortest distance across 2.39 Å (Pd–P, the film's atom first); contacts within 1.17 times their covalent radii and 0.7 Å of both atoms' shortest: Pd–P 8.8 per nm² at 2.39–2.52 Å, Pd–In 11.7 per nm² at 2.62–3.11 Å", "structure": {"cell_A": [[3.985, 5.709, 0.0], [-7.969, 5.709, 0.0], [0.0, 0.0, 50.4]], "symbols": "Ga P In P Ga P In P Ga P In P Ga P In P Ga P In P Ga P In P Ga P In P Ga P In P Ga P In P Ga P In P Ga P In P Ga P In P Ga P In P Ga P In P Ga P In P Ga P In P Ga P In P Ga P In P Pd Pd B B Pd Pd Pd Pd B B Pd Pd Pd Pd B B Pd Pd Pd Pd B B Pd Pd Pd Pd B B Pd Pd Pd Pd B B Pd Pd Pd Pd B B Pd Pd Pd Pd B B Pd Pd Pd Pd B B Pd Pd Pd Pd B B Pd Pd Pd Pd B B Pd Pd Pd Pd B B Pd Pd", "substrate_atoms": 72, "positions_from_the_learned_potential_A": [[-2.0, 8.21, 7.72], [-3.99, 7.16, 7.02], [-3.98, 5.73, 9.16], [-1.99, 9.89, 9.34], [-1.99, 8.55, 11.31], [-3.98, 7.23, 11.25], [-3.98, 5.71, 13.27], [-1.99, 9.87, 13.27], [-1.99, 8.56, 15.26], [-3.98, 7.26, 15.26], [-3.98, 5.71, 17.25], [-1.99, 9.87, 17.25], [-1.99, 8.56, 19.25], [-3.98, 7.26, 19.25], [-3.98, 5.71, 21.24], [-1.99, 9.87, 21.24], [-1.99, 8.56, 23.23], [-3.98, 7.26, 23.23], [-3.98, 5.73, 25.25], [-1.98, 9.88, 25.17], [-2.03, 8.6, 27.14], [-3.98, 7.27, 27.26], [-3.94, 5.78, 29.32], [-1.94, 9.9, 29.08], [-5.98, 8.21, 7.72], [-0.0, 1.45, 7.02], [0.0, 0.02, 9.16], [1.99, 4.18, 9.34], [-5.97, 8.55, 11.31], [0.0, 1.52, 11.25], [0.0, 0.0, 13.27], [1.99, 4.16, 13.27], [1.99, 2.85, 15.26], [-0.0, 1.55, 15.26], [0.0, 0.0, 17.25], [1.99, 4.16, 17.25], [1.99, 2.85, 19.25], [-0.0, 1.55, 19.25], [0.0, 0.0, 21.24], [1.99, 4.16, 21.24], [1.99, 2.85, 23.23], [-0.0, 1.55, 23.23], [-7.94, 5.72, 25.24], [2.0, 4.2, 25.19], [-5.91, 8.65, 27.17], [0.03, 1.66, 27.16], [0.25, 0.54, 29.35], [2.07, 4.03, 29.27], [-2.0, 2.5, 7.72], [-0.0, 7.16, 7.02], [0.0, 5.73, 9.16], [-1.99, 4.18, 9.34], [-1.99, 2.84, 11.31], [0.0, 7.23, 11.25], [0.0, 5.71, 13.27], [-1.99, 4.16, 13.27], [-1.99, 2.85, 15.26], [-0.0, 7.26, 15.26], [0.0, 5.71, 17.25], [-1.99, 4.16, 17.25], [-1.99, 2.85, 19.25], [-0.0, 7.26, 19.25], [0.0, 5.71, 21.24], [-1.99, 4.16, 21.24], [-1.99, 2.85, 23.23], [-0.0, 7.26, 23.23], [-0.03, 5.69, 25.21], [-2.02, 4.13, 25.24], [-2.07, 2.79, 27.22], [-0.08, 7.21, 27.23], [-0.17, 5.45, 29.03], [-2.15, 3.96, 29.28], [-2.47, 5.81, 43.38], [0.17, 6.74, 42.36], [-0.37, 8.81, 42.18], [-1.05, 4.98, 42.14], [-2.27, 3.22, 41.88], [-2.27, 6.09, 40.73], [-0.66, 8.4, 40.1], [-2.0, 3.63, 39.02], [-2.54, 5.7, 38.72], [0.79, 7.6, 38.73], [-0.43, 5.86, 38.46], [-0.43, 8.7, 37.38], [-2.82, 5.3, 36.69], [-0.19, 6.23, 35.67], [-0.73, 8.28, 35.33], [-1.38, 4.48, 35.33], [-2.6, 2.75, 35.0], [-2.63, 5.55, 34.0], [-0.99, 7.83, 33.3], [-2.39, 3.04, 31.54], [-2.99, 5.01, 32.02], [0.34, 7.02, 31.83], [-0.85, 5.25, 31.81], [-1.06, 8.04, 30.57], [0.19, 3.91, 43.38], [2.83, 4.84, 42.36], [2.28, 6.9, 42.18], [1.6, 3.07, 42.14], [0.38, 1.32, 41.88], [0.39, 4.18, 40.73], [2.0, 6.49, 40.1], [0.66, 1.73, 39.02], [0.11, 3.8, 38.72], [3.44, 5.69, 38.73], [2.23, 3.96, 38.46], [2.22, 6.79, 37.38], [-0.17, 3.4, 36.69], [2.46, 4.32, 35.65], [1.92, 6.39, 35.36], [1.24, 2.56, 35.34], [0.04, 0.81, 35.0], [0.02, 3.6, 33.95], [1.54, 6.0, 33.36], [0.23, 1.04, 32.05], [-0.34, 3.1, 31.95], [2.94, 4.98, 32.22], [1.72, 3.24, 31.58], [1.84, 6.02, 30.7], [-5.12, 7.71, 43.38], [-2.49, 8.64, 42.36], [-3.03, 10.71, 42.18], [-3.71, 6.88, 42.14], [-4.93, 5.13, 41.88], [-4.93, 7.99, 40.73], [-3.31, 10.3, 40.1], [-4.66, 5.54, 39.02], [-5.2, 7.6, 38.72], [-1.87, 9.5, 38.73], [-3.09, 7.77, 38.46], [-3.09, 10.6, 37.38], [-5.48, 7.2, 36.69], [-2.83, 8.11, 35.66], [-3.39, 10.17, 35.38], [-4.07, 6.39, 35.33], [-5.26, 4.63, 35.04], [-5.35, 7.41, 33.96], [-3.7, 9.65, 33.39], [-5.12, 4.86, 32.13], [-5.64, 6.94, 31.92], [-2.34, 8.79, 32.01], [-3.55, 7.02, 31.69], [-3.76, 9.68, 30.68]], "relaxed_positions_A": [[-2.0, 8.21, 7.72], [-3.99, 7.16, 7.02], [-3.98, 5.73, 9.16], [-1.99, 9.89, 9.34], [-1.99, 8.55, 11.31], [-3.98, 7.23, 11.25], [-3.98, 5.71, 13.27], [-1.99, 9.87, 13.27], [-1.99, 8.56, 15.26], [-3.98, 7.26, 15.26], [-3.98, 5.71, 17.25], [-1.99, 9.87, 17.25], [-1.99, 8.56, 19.25], [-3.98, 7.26, 19.25], [-3.98, 5.71, 21.24], [-1.99, 9.87, 21.24], [-1.99, 8.56, 23.23], [-3.98, 7.26, 23.23], [-3.99, 5.73, 25.26], [-1.99, 9.89, 25.16], [-2.06, 8.59, 27.12], [-4.01, 7.26, 27.28], [-3.95, 5.76, 29.38], [-1.93, 9.85, 29.07], [-5.98, 8.21, 7.72], [-0.0, 1.45, 7.02], [0.0, 0.02, 9.16], [1.99, 4.18, 9.34], [-5.97, 8.55, 11.31], [0.0, 1.52, 11.25], [0.0, 0.0, 13.27], [1.99, 4.16, 13.27], [1.99, 2.85, 15.26], [0.0, 1.55, 15.26], [0.0, 0.0, 17.25], [1.99, 4.16, 17.25], [1.99, 2.85, 19.25], [0.0, 1.55, 19.25], [0.0, 0.0, 21.24], [1.99, 4.16, 21.24], [1.99, 2.85, 23.23], [0.0, 1.55, 23.23], [-7.94, 5.73, 25.24], [2.01, 4.2, 25.2], [-5.93, 8.66, 27.2], [0.04, 1.64, 27.2], [0.26, 0.58, 29.43], [2.15, 4.04, 29.33], [-2.0, 2.5, 7.72], [-0.0, 7.16, 7.02], [0.0, 5.73, 9.16], [-1.99, 4.18, 9.34], [-1.99, 2.84, 11.31], [0.0, 7.23, 11.25], [0.0, 5.71, 13.27], [-1.99, 4.16, 13.27], [-1.99, 2.85, 15.26], [0.0, 7.26, 15.26], [0.0, 5.71, 17.25], [-1.99, 4.16, 17.25], [-1.99, 2.85, 19.25], [0.0, 7.26, 19.25], [0.0, 5.71, 21.24], [-1.99, 4.16, 21.24], [-1.99, 2.85, 23.23], [0.0, 7.26, 23.23], [-0.03, 5.68, 25.2], [-2.02, 4.13, 25.24], [-2.06, 2.8, 27.21], [-0.08, 7.23, 27.18], [-0.27, 5.6, 29.11], [-2.13, 3.95, 29.26], [-2.47, 5.78, 43.39], [0.17, 6.71, 42.38], [-0.38, 8.78, 42.2], [-1.06, 4.95, 42.15], [-2.28, 3.2, 41.9], [-2.27, 6.06, 40.75], [-0.66, 8.37, 40.12], [-2.01, 3.6, 39.04], [-2.55, 5.67, 38.74], [0.78, 7.57, 38.75], [-0.43, 5.83, 38.47], [-0.44, 8.67, 37.39], [-2.83, 5.27, 36.71], [-0.18, 6.22, 35.68], [-0.71, 8.29, 35.36], [-1.38, 4.47, 35.37], [-2.59, 2.76, 35.02], [-2.62, 5.55, 34.03], [-0.98, 7.83, 33.34], [-2.37, 3.03, 31.52], [-3.01, 4.99, 32.06], [0.34, 7.03, 31.9], [-0.84, 5.27, 31.88], [-1.06, 8.07, 30.62], [0.18, 3.88, 43.39], [2.82, 4.81, 42.38], [2.28, 6.87, 42.2], [1.6, 3.04, 42.15], [0.38, 1.29, 41.9], [0.38, 4.15, 40.75], [2.0, 6.47, 40.12], [0.65, 1.7, 39.04], [0.11, 3.77, 38.74], [3.44, 5.66, 38.75], [2.22, 3.93, 38.47], [2.22, 6.76, 37.39], [-0.17, 3.37, 36.71], [2.46, 4.32, 35.68], [1.93, 6.39, 35.38], [1.26, 2.56, 35.37], [0.06, 0.82, 35.06], [0.05, 3.6, 33.97], [1.62, 6.09, 33.35], [0.22, 1.03, 32.06], [-0.33, 3.09, 31.98], [2.93, 4.96, 32.18], [1.73, 3.24, 31.59], [1.79, 6.02, 30.67], [-5.13, 7.68, 43.39], [-2.49, 8.61, 42.38], [-3.04, 10.68, 42.2], [-3.71, 6.85, 42.15], [-4.93, 5.1, 41.9], [-4.93, 7.96, 40.75], [-3.32, 10.27, 40.12], [-4.66, 5.51, 39.04], [-5.2, 7.58, 38.74], [-1.88, 9.47, 38.75], [-3.09, 7.74, 38.47], [-3.09, 10.57, 37.39], [-5.49, 7.17, 36.71], [-2.83, 8.1, 35.67], [-3.38, 10.18, 35.39], [-4.06, 6.37, 35.36], [-5.25, 4.63, 35.07], [-5.33, 7.42, 33.98], [-3.7, 9.7, 33.39], [-5.12, 4.87, 32.11], [-5.65, 6.93, 31.97], [-2.34, 8.79, 32.09], [-3.53, 7.02, 31.73], [-3.71, 9.63, 30.65]], "largest_force_eV_per_A": 0.05}, "run_times": ["structure search with the learned potential PET-MAD and D3 (144 atoms): 360 s on 16 vCPUs (AMD EPYC).", "r²SCAN+rVV10 potentials and edges of a bulk crystal in our DFT code (4 atoms): 5 s on 16 vCPUs (AMD EPYC).", "HSE06 band edges of a bulk crystal in our DFT code (4 atoms): 8 s on 16 vCPUs (AMD EPYC).", "r²SCAN+rVV10 relaxation of a slab in our DFT code, 5 runs (72 to 144 atoms): 49 to 557 s each on 16 vCPUs (AMD EPYC, Intel Xeon).", "r²SCAN+rVV10 single point of a slab in our DFT code, 2 runs (144 atoms): 251 to 388 s each on 60 vCPUs (Intel Xeon).", "r²SCAN+rVV10 single point of a slab in our DFT code, 3 runs (72 atoms): 105 to 170 s each on 16 vCPUs (AMD EPYC, Intel Xeon)."]}